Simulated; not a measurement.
{"formula": "Sr3Gd4O9", "space_group": "R3", "property": "refractive index and optical absorption", "method": {"name": "r²SCAN by independent particles, moved to HSE06's gap, without excitons, local fields, phonons or spin–orbit coupling", "program": "dft", "known_error": "We have no test on magnets, and in our tests on 54 other crystals with direct gaps over 1.2 eV, it missed the refractive index measured below the gap by 3% on average."}, "notes": ["In a magnet one shift for all transitions is crude, and those within an ion's own shell, which colour many such crystals, are missing. r²SCAN misplaces the f levels of Gd, so the transitions from or to them are unreliable.", "The remaining notes are on the crystal's structure and ground state.", "The gap in r²SCAN is typically 20 to 30% too narrow, by our tests.", "r²SCAN can choose the wrong magnetic order, or give one to a crystal that really has none."], "caution": "The crystal's structure or ground state is in some doubt; see the notes after the results.", "values": {"refractive_index_at_long_wavelengths": 1.9, "electronic_permittivity": 3.62, "refractive_index_at_589_nm": 1.94, "birefringence_at_long_wavelengths": 0.005, "birefringence_at_589_nm": 0.007, "abbe_number": 38, "onset_of_direct_absorption_at_1_per_μm_eV": 4.91, "onset_above_band_gap_eV": 0.16, "onset_of_direct_absorption_at_10_per_μm_eV": 5.79, "direct_absorption_at_589_nm_per_μm": 0, "efficiency_of_an_ideal_solar_cell_0.5_μm_thick_by_direct_absorption_percent": 0.0}, "structure": {"cell": {"a": 6.008, "c": 25.688}, "sites": [["Sr", "3a", 0, 0, 0], ["Sr", "3a", 0, 0, 0.1771], ["Sr", "3a", 0, 0, 0.5693], ["Gd", "3a", 0, 0, 0.3076], ["Gd", "3a", 0, 0, 0.4333], ["Gd", "3a", 0, 0, 0.7433], ["Gd", "3a", 0, 0, 0.8717], ["O", "9b", 0.0201, 0.6239, 0.0361], ["O", "9b", 0.0665, 0.3369, 0.9226], ["O", "9b", 0.0713, 0.732, 0.4825]], "relaxed_in": "r²SCAN", "starting_structure": "a guess, made by putting other elements into a known structure and scaling its cell"}, "ground_state": {"method": "r²SCAN", "program": "dft", "energy_above_hull_meV_per_atom": 75, "magnetic_order": "ferrimagnetic", "kind_of_order_is_decided_in_this_method": false}, "notes_on_the_results": {"notes": ["Every transition is moved up by 1.14 eV, which makes the least direct gap 4.77 eV, as in HSE06. That is also its band gap, to within 0.02 eV.", "The transition across r²SCAN's least direct gap, at Γ, is allowed: its Kane energy 2|p|²/m is 1.66 eV, as a mean over polarisations (0.00 across c and 5.0 along c). That is summed over the 2 transitions within about 0.03 eV of the lowest.", "Some polarisation reaches 1 per μm at 4.78 eV, and at 5.05 eV all of them do, a spread of 0.27 eV. By axis, it is first reached at 5.05 eV across c and 4.78 eV along c.", "Up to 12 eV, the mean ε₂, smoothed, has a peak of 4.4 at 8.5 eV.", "The onsets share the error of HSE06's gap. In our tests on crystals other than halides to which it gave 4 to 6 eV, HSE06 missed 14 measured band gaps by 0.4 eV on average, nearly always too narrow, and 28 edges of absorption by as much, either way.", "The remaining notes are on the crystal's structure and ground state.", "The magnetic order is undecided, since the lowest states are too close to rank with confidence. Its opposed Gd moments are equal, as in an antiferromagnet, and it counts as ferrimagnetic only because no symmetry relates their sites."]}, "run_times": {"this_property": ["HSE06 single point with band energies (16 atoms, 25 k-points, bands at 1 k-point, spin-polarised): 46 s on 16 vCPUs (AMD EPYC).", "r²SCAN single point with independent-particle optics, 2 runs (16 atoms, 196 k-points, spin-polarised): 50 s (1 k-point for the optics, 94 empty bands) and 5.8 min (118 empty bands) on 16 vCPUs (AMD EPYC).", "Together these used 2.0 vCPU-hours."]}}